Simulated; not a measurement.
{"formula": "Ti4Mn3Ru", "space_group": "P4/mmm", "property": "magnetocrystalline anisotropy and orbital moments", "method": {"name": "r²SCAN with spin–orbit coupling, in the projected form, by second variation, summed by tetrahedra", "program": "dft", "known_error": "On 20 ferromagnetic metals in our tests, given their measured structures and orders, it had the measured easy direction for 16 and the anisotropy constant within a factor of two for 10, but another order can reverse its sign. r²SCAN has no unique form for spins that can tilt. On 60 random magnets with small cells, in the DFT code but with smearing, older PAW data and coarser k-meshes, the spin–orbit part in its multicollinear form, which we trust less, differed from the projected form's by a median of 21%, and had the other sign for 6. In the projected form, second variation came within 10% of self-consistent runs for 56 of the 58 of those that had both."}, "notes": ["The anisotropy is for 0 K, and includes the dipolar energy. We haven't tested the orbital moments against measurements.", "An element's sites are numbered as they come in the structure.", "The remaining notes are on the crystal's structure and ground state.", "r²SCAN can give a metal moments that are too large, or that the real one lacks, and can choose the wrong order."], "structure": {"cell": {"a": 3.038, "c": 12.112}, "sites": [["Ti", "2g", 0, 0, 0.1303], ["Ti", "2g", 0, 0, 0.3731], ["Mn", "1c", 0.5, 0.5, 0], ["Mn", "2h", 0.5, 0.5, 0.248], ["Ru", "1d", 0.5, 0.5, 0.5]], "relaxed_in": "r²SCAN", "starting_structure": "a guess, made by putting other elements into another crystal's structure, and relaxing or resizing it with learned potentials"}, "values": {"anisotropy_constant_MJ_per_m3": -0.065, "anisotropy_energy_meV_per_magnetic_atom": -0.015, "easy_plane_at_right_angles_to": "c", "direction_is_clear_of_the_k_point_error": true, "field_that_turns_it_out_of_the_plane_T": 0.6, "spin_magnetisation_T": 0.27, "orbital_moments_μB": {"spins along c": {"Ti1": -0.011, "Ti2": -0.006, "Mn1": 0.007, "Mn2": 0.013, "Ru": 0.011}, "spins along a": {"Ti1": -0.012, "Ti2": -0.008, "Mn1": 0.007, "Mn2": 0.013, "Ru": 0.009}}}, "ground_state": {"method": "r²SCAN", "program": "dft", "energy_above_hull_meV_per_atom": 0, "magnetic_order": "ferrimagnetic"}, "notes_on_the_results": {"notes": ["Spin–orbit coupling is added to the collinear state by second variation. In r²SCAN the spin moments within atomic spheres are Ti1 −0.80, Ti2 −0.43, Mn1 2.75, Mn2 1.59, Ru 0.15 μB. The magnetic atoms are taken to be those of Mn1 and Mn2.", "The spins lie in the plane at right angles to c. Along c they cost 0.0151 meV per magnetic atom more, so K = −0.065 MJ/m³, to within about 0.011 from the k-points and how they are summed.", "In meV per magnetic atom, the energy along a less that along c is made of −0.0086 from spin–orbit coupling in second variation with smearing, +0.0015 from removing the smearing and −0.0080 from the dipolar fields between the atoms (without a sample's shape). Half the change in each element's spin–orbit energy is Ti −0.0048, Mn −0.0032, Ru −0.0016. That splits what two elements cause together equally between them, and would add up to the first part if second order were exact.", "Orbital moments are means over a site's atoms, projected on orthogonalised (Löwdin) atomic orbitals, in second variation, and positive where parallel to the atom's spin.", "As a magnet it has no easy axis, and so no magnetic hardness.", "The dipolar part is summed over the spin density of the run without spin–orbit coupling. It leaves out each atom's field on itself, taking an atom to be all the points that lie nearest to it. With touching spheres as the atoms, it would be −0.0074 meV per magnetic atom, in place of −0.0080.", "In its projected form, r²SCAN sees the spin density only along the direction that is being tested, so a tilt of the spins away from that direction has no exchange field.", "The finest k-mesh has 3,456 points. The directions' energies are summed on it by tetrahedra, which have no smearing but converge more slowly with the k-mesh. The density, the spin and orbital moments and the elements' shares have a Gaussian smearing of 0.1 eV. The PAW data and the cutoff, of 528 eV, are the defaults of the DFT code."]}, "run_times": {"this_property": ["r²SCAN single point (8 atoms, 432 k-points, spin-polarised): 47 s on 4 vCPUs (Intel Xeon).", "NumPy and SciPy, dipolar sum over the spin density: 7 s on 4 vCPUs (Intel Xeon).", "r²SCAN single point with force-theorem magnetic anisotropy, continued from the converged state (8 atoms, 432 k-points, 3,456-point k-mesh for the non-self-consistent bands, spin-polarised): 6.4 min on 4 vCPUs (Intel Xeon).", "Together these used 29 vCPU-minutes."]}}